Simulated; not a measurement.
{"film": "amorphous In–Ga–Zn oxide (In:Ga:Zn = 1:3:6)", "defect": "one F in place of an O", "method": "Plane-wave PAW DFT in our DFT code, at the one k-point (¼, ¼, ¼) and at the film's own fixed lattice. r²SCAN found the structures, with the middle of a smooth cutoff at 330 eV in the searches and then at 540 eV. HSE06, DD-PBE0 and HISS are single points at those structures, at 510 eV. DD-PBE0 has 1/ε∞ = 0.288 of exact exchange, by the film's calculated ε∞, and HISS is a double range-separated hybrid. An even number of electrons was relaxed without spin, and then tested for a lower magnetic state in r²SCAN, but not in the hybrids. \"HSE06, relaxed\" is no single point, but has each structure converged again in HSE06. At each charge DFT relaxed starting structures about the site. Where a first round of those gave a form of the wanted sort, with an even number of electrons, a learned potential proposed more. The lowest form of that sort was taken, which needn't be the lowest in the cell. Where hops were searched, it then settled, step by step, into any lower minimum that it reaches with its charge kept, either over less than 0.2 eV or, if that minimum is no hop away, by a way no higher than its lowest hop. The film wasn't annealed about it. At +1 it's the ion F⁻ at the chosen O's site, or within 2.5 Å of it. At −1, r²SCAN searched for a form that traps two further electrons on metals, of which one lies within 4.2 Å of that site or of the ion. Where there is none, or the level (+1/−1) lies over the conduction edge, it's a shallow donor as far as this search shows, and any such trap is at most metastable. Its starts had the ion at or beside its site, so that form and level are for an ion that has had no time to diffuse away. Parting into a neutral vacancy and a distant ion is often lower, and is estimated apart, where both were calculated. That adds the vacancy's formation energy to that of the added ion that is its cell's lowest in r²SCAN, with no interaction or barrier. Charge 0 wasn't searched, since all three traps of one electron that we tested gave it to the band in a larger cell. A hop moves the defect by over 1.5 Å, or changes which anions are bonded to each other. It keeps its charge all the way, and in r²SCAN has a barrier back of at least 0.15 eV. Ways on which the charge leaves for a band weren't aimed at, and don't count. A move of under 2.5 Å counts only if the ion both loses a metal and gains one. Changing places with an O was hardly searched. A hop may only cross the void that it's in, and leaving that can take several times as much, so the lowest doesn't show how mobile it is. Its hops were aimed at places between the film's atoms. Most leave its own site vacant, though an O may move in. Those by way of a second vacancy, which may be far lower, weren't searched. A hop's barrier is r²SCAN's highest saddle over the start, with no zero-point energy or correction for images. Where it has several, those within 0.1 eV of that one were tested too, and some lower ones, as where its prefactor is large. Its rate adds the waiting time over any of them that lengthens the wait by a quarter or more in some method. An untested one may still be the slowest. A rate is along that one way, and counts no time in any minimum but the start. A hop's end may fall further. A single hop may be undone, so these aren't the activation energies of diffusion. Rates are from harmonic transition-state theory with quantum modes and no thermal expansion, times Skodje and Truhlar's tunnelling factor for a parabolic barrier. A prefactor is one saddle's rate divided by exp(−barrier/kT), so it includes the zero-point energy, which the barrier leaves out. Every method's rate has r²SCAN's prefactor, in which any other mode within 15 cm⁻¹ of zero counts as 15. A hop is a site's lowest of its sort in r²SCAN, even where the defect would sooner ionise. A site has no value where none of that sort was converged, and may have none where its search suggests a lower one, so those that have one needn't be typical. Nor has it one in a method in which the hop is shallow, with a filled level at its start or a counted saddle over the conduction edge or within 0.3 eV of it. Of a site's hops that end with the same sort of bonds among anions, only the lowest counts, and none does where a lower way was left unjoined. Two sites that lead to one form and hop count once. Each quantity is over the sites that have it in all the methods shown, if there are at least four, and a method that lacks over a fifth of its sites isn't shown. Any groups are by the metals about the defect's anion at the start.", "film's_making": "The film is modelled by 8 cubic, periodic and stoichiometric cells of 154 atoms, with no surface and no hydrogen of their own. A learned potential cooled each from a melt, at 10 K/ps from 1,900 to 700 K, at no pressure. r²SCAN relaxed the cells to zero pressure, though a cube keeps a shear stress of about 1 GPa, and aged them: it put a vacancy (neutral, and +2) or a proton at each O, or a hydride beside each metal atom, relaxed, undid that and relaxed again, and kept any form that was over 0.04 eV lower with no O–O or metal–metal bond. A wider search can still find lower ones. A sputtered or ALD film isn't made so, and its structure may differ.", "known_errors": {"hops": "At 14 sites of seven such defects in two compositions, r²SCAN's search was repeated with about twice the starts and paths. Two, of F and Cl in an O's place, found lower starts and hadn't ended. Of the others' 14 lowest barriers, eight stayed within 0.05 eV, and six fell, by 3 to 23%, so a lower hop is often missed. Converged again in cells four times as large, in r²SCAN at the lower cutoff, 13 barriers moved by 0.06 eV (root mean square; 4% of their mean), and one of them by about 20%. Another, which moves 26 atoms, didn't converge there. At the same structures, 94 r²SCAN barriers, none of them O₂'s, differed in VASP by 0.05 eV (root mean square; 4% of their mean), and the oxide ion's by 9%. Against the RPA at the same structures, 131 barriers of F, Cl, N₂ and the oxide ion differed by 8% in r²SCAN, 4% in HSE06, 5% in DD-PBE0 and 14% in HISS (root mean squares, over their mean of 1.3 eV). These defects' prefactors weren't tested, and nor was the harmonic approximation."}, "lab_check": {"hops": "We know of no measured barrier or rate that is surely this defect's, so these values are unchecked."}, "density_g/cm³": 5.44, "sites": "16 in 8 cells, each an O that was chosen at random, apart from its cell's others", "of_which_are_in_a_lower_form_of_their_cell,_to_which_the_defect_led,_and_needn't_be_typical": 1, "sites_at_which_a_hop_was_found,_by_charge": {"+1": 16}, "the barrier of the lowest hop found at charge +1 (F moves to another place), in eV": {"sites": 16, "mean": {"r²SCAN": 1.32, "HSE06": 1.37, "DD-PBE0": 1.39, "HISS": 1.44, "HSE06, relaxed": 1.38}, "standard_deviation": {"r²SCAN": 0.5, "HSE06": 0.54, "DD-PBE0": 0.56, "HISS": 0.63, "HSE06, relaxed": 0.54}, "least": {"r²SCAN": 0.47, "HSE06": 0.48, "DD-PBE0": 0.48, "HISS": 0.4, "HSE06, relaxed": 0.48}, "most": {"r²SCAN": 2.03, "HSE06": 2.16, "DD-PBE0": 2.19, "HISS": 2.33, "HSE06, relaxed": 2.16}, "HSE06's_mean_by_the_metals": {"GaZn2": "1.48 at 4 sites", "Zn3": "1.52 at 4 sites"}}, "log10 of the rate per second of the lowest hop found at charge +1 (F moves to another place), at 100 °C": {"sites": 16, "mean": {"r²SCAN": -4.9, "HSE06": -5.6, "DD-PBE0": -5.8, "HISS": -6.5, "HSE06, relaxed": -5.7}, "standard_deviation": {"r²SCAN": 6.4, "HSE06": 6.9, "DD-PBE0": 7.2, "HISS": 8.2, "HSE06, relaxed": 7.0}}, "log10 of the rate per second of the lowest hop found at charge +1 (F moves to another place), at 250 °C": {"sites": 16, "mean": {"r²SCAN": 0.2, "HSE06": -0.3, "DD-PBE0": -0.4, "HISS": -0.9, "HSE06, relaxed": -0.3}, "standard_deviation": {"r²SCAN": 4.5, "HSE06": 4.9, "DD-PBE0": 5.1, "HISS": 5.8, "HSE06, relaxed": 4.9}}, "log10 of the rate per second of the lowest hop found at charge +1 (F moves to another place), at 400 °C": {"sites": 16, "mean": {"r²SCAN": 3.0, "HSE06": 2.6, "DD-PBE0": 2.5, "HISS": 2.2, "HSE06, relaxed": 2.6}, "standard_deviation": {"r²SCAN": 3.5, "HSE06": 3.8, "DD-PBE0": 3.9, "HISS": 4.5, "HSE06, relaxed": 3.8}}}